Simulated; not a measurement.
{"series": "Diffusion of C as an interstitial along grain boundaries of NiSi2 (fluorite)", "what_changes": "the boundary", "about": "These values are gathered from the members' own records, and the series may have further members that aren't given here. A pair of members is compared in the methods that have both. The methods disagree on it if two put it in opposite orders, each by more than any stated margin, and it's otherwise too close to tell if one is within that margin. Signs are counted likewise. A percentage is null where the mean size is within the margin. Agreement between methods doesn't show that they're right.", "quantities": [{"quantity": "migration barrier in the easiest direction, in eV", "methods_and_checks": ["r²SCAN forms and saddles in the DFT code, from a learned potential's search, with the other methods as single points on those structures, scaled to their own lattices. They're at 0 K, with one defect in a small periodic cell. Each migration barrier counts from the lowest state in its own cell, so a boundary that binds the mover can have a higher one than the crystal and still carry more. A migration barrier leaves out the cost of forming the defect. Antisites weren't sought beside a guest, while one of the host's own defects stands for any small group that was found with that atom less or more. Too few measurements could be compared to pass or fail our migration barriers in conducting compounds. The mean error of r²SCAN was 1.56 eV for 3 loosely measured activation energies of guests in films of TiN (205% of their size, with all of ours too high). Such measurements disagree widely, and a film may have open gaps between its grains. "], "members": [{"member": "Σ3 (111)[1-10] symmetric tilt boundary", "note": "For C as an interstitial, at the boundary: its lowest form also has Si of the clean cell over 0.7 Å from any site, as when the guest pushes an atom aside or takes its place.", "r²SCAN": 0.78, "PBEsol": 0.91, "RPBE": 0.67}, {"member": "Σ11 (113)[1-10] symmetric tilt boundary", "note": "For C as an interstitial, at the boundary: its lowest form also has Si of the clean cell over 0.7 Å from any site, as when the guest pushes an atom aside or takes its place. Its routes don't pass that form, so its barriers assume equilibrium between the forms, and leaving it may take more.", "r²SCAN": 1.71, "PBEsol": 1.49, "RPBE": 1.44}, {"member": "Σ5 (310)[001] symmetric tilt boundary", "note": "For C as an interstitial, at the boundary: its route along [001] passes a form with an atom on another element's site, and such routes weren't sought systematically.", "r²SCAN": 1.84, "PBEsol": 1.76, "RPBE": 1.57}, {"member": "Σ5 (210)[001] symmetric tilt boundary", "r²SCAN": 2.32, "PBEsol": 2.0, "RPBE": 1.9}], "agreement": {"margin": 0.05, "all methods": {"on_each_member's_sign": {"agree": 4, "disagree": 0}, "on_each_pair's_order": {"agree": 6, "disagree": 0}}, "PBEsol against r²SCAN": {"on_each_member's_sign": {"agree": 4, "disagree": 0}, "on_each_pair's_order": {"agree": 6, "disagree": 0}, "mean_difference": -0.122, "mean_absolute_difference_as_percent_of_the_mean_size": 11.3, "mean_absolute_difference_in_changes_between_members_as_percent_of_their_mean_size": 31.4}, "RPBE against r²SCAN": {"on_each_member's_sign": {"agree": 4, "disagree": 0}, "on_each_pair's_order": {"agree": 6, "disagree": 0}, "mean_difference": -0.267, "mean_absolute_difference_as_percent_of_the_mean_size": 16.1, "mean_absolute_difference_in_changes_between_members_as_percent_of_their_mean_size": 19.6}}}, {"quantity": "segregation energy of the lowest state, in eV (negative where it's bound)", "methods_and_checks": ["r²SCAN forms and saddles in the DFT code, from a learned potential's search, with the other methods as single points on those structures, scaled to their own lattices. They're at 0 K, with one defect in a small periodic cell. Each migration barrier counts from the lowest state in its own cell, so a boundary that binds the mover can have a higher one than the crystal and still carry more. A migration barrier leaves out the cost of forming the defect. Antisites weren't sought beside a guest, while one of the host's own defects stands for any small group that was found with that atom less or more. Too few measurements could be compared to pass or fail our migration barriers in conducting compounds. The mean error of r²SCAN was 1.56 eV for 3 loosely measured activation energies of guests in films of TiN (205% of their size, with all of ours too high). Such measurements disagree widely, and a film may have open gaps between its grains. "], "members": [{"member": "Σ3 (111)[1-10] symmetric tilt boundary", "note": "For C as an interstitial, at the boundary: its lowest form also has Si of the clean cell over 0.7 Å from any site, as when the guest pushes an atom aside or takes its place.", "r²SCAN": -1.34, "PBEsol": -1.55, "RPBE": -1.21}, {"member": "Σ11 (113)[1-10] symmetric tilt boundary", "note": "For C as an interstitial, at the boundary: its lowest form also has Si of the clean cell over 0.7 Å from any site, as when the guest pushes an atom aside or takes its place. Its routes don't pass that form, so its barriers assume equilibrium between the forms, and leaving it may take more.", "r²SCAN": -2.18, "PBEsol": -2.03, "RPBE": -1.88}, {"member": "Σ5 (310)[001] symmetric tilt boundary", "note": "For C as an interstitial, at the boundary: its route along [001] passes a form with an atom on another element's site, and such routes weren't sought systematically.", "r²SCAN": -2.33, "PBEsol": -2.19, "RPBE": -2.02}, {"member": "Σ5 (210)[001] symmetric tilt boundary", "r²SCAN": -2.89, "PBEsol": -2.58, "RPBE": -2.45}], "agreement": {"margin": 0.05, "all methods": {"on_each_member's_sign": {"agree": 4, "disagree": 0}, "on_each_pair's_order": {"agree": 6, "disagree": 0}}, "PBEsol against r²SCAN": {"on_each_member's_sign": {"agree": 4, "disagree": 0}, "on_each_pair's_order": {"agree": 6, "disagree": 0}, "mean_difference": 0.0975, "mean_absolute_difference_as_percent_of_the_mean_size": 9.3, "mean_absolute_difference_in_changes_between_members_as_percent_of_their_mean_size": 32.7}, "RPBE against r²SCAN": {"on_each_member's_sign": {"agree": 4, "disagree": 0}, "on_each_pair's_order": {"agree": 6, "disagree": 0}, "mean_difference": 0.295, "mean_absolute_difference_as_percent_of_the_mean_size": 13.5, "mean_absolute_difference_in_changes_between_members_as_percent_of_their_mean_size": 19.6}}}, {"quantity": "migration barrier in the easiest direction less the perfect crystal's, in eV", "methods_and_checks": ["r²SCAN forms and saddles in the DFT code, from a learned potential's search, with the other methods as single points on those structures, scaled to their own lattices. They're at 0 K, with one defect in a small periodic cell. Each migration barrier counts from the lowest state in its own cell, so a boundary that binds the mover can have a higher one than the crystal and still carry more. A migration barrier leaves out the cost of forming the defect. Antisites weren't sought beside a guest, while one of the host's own defects stands for any small group that was found with that atom less or more. Too few measurements could be compared to pass or fail our migration barriers in conducting compounds. The mean error of r²SCAN was 1.56 eV for 3 loosely measured activation energies of guests in films of TiN (205% of their size, with all of ours too high). Such measurements disagree widely, and a film may have open gaps between its grains. "], "members": [{"member": "Σ3 (111)[1-10] symmetric tilt boundary", "note": "For C as an interstitial, at the boundary: its lowest form also has Si of the clean cell over 0.7 Å from any site, as when the guest pushes an atom aside or takes its place.", "r²SCAN": 0.22, "PBEsol": 0.41, "RPBE": 0.22}, {"member": "Σ11 (113)[1-10] symmetric tilt boundary", "note": "For C as an interstitial, at the boundary: its lowest form also has Si of the clean cell over 0.7 Å from any site, as when the guest pushes an atom aside or takes its place. Its routes don't pass that form, so its barriers assume equilibrium between the forms, and leaving it may take more.", "r²SCAN": 1.15, "PBEsol": 1.0, "RPBE": 0.99}, {"member": "Σ5 (310)[001] symmetric tilt boundary", "note": "For C as an interstitial, at the boundary: its route along [001] passes a form with an atom on another element's site, and such routes weren't sought systematically.", "r²SCAN": 1.27, "PBEsol": 1.26, "RPBE": 1.12}, {"member": "Σ5 (210)[001] symmetric tilt boundary", "r²SCAN": 1.76, "PBEsol": 1.51, "RPBE": 1.45}], "agreement": {"margin": 0.05, "all methods": {"on_each_member's_sign": {"agree": 4, "disagree": 0}, "on_each_pair's_order": {"agree": 6, "disagree": 0}}, "PBEsol against r²SCAN": {"on_each_member's_sign": {"agree": 4, "disagree": 0}, "on_each_pair's_order": {"agree": 6, "disagree": 0}, "mean_difference": -0.055, "mean_absolute_difference_as_percent_of_the_mean_size": 13.6, "mean_absolute_difference_in_changes_between_members_as_percent_of_their_mean_size": 30.8}, "RPBE against r²SCAN": {"on_each_member's_sign": {"agree": 4, "disagree": 0}, "on_each_pair's_order": {"agree": 6, "disagree": 0}, "mean_difference": -0.155, "mean_absolute_difference_as_percent_of_the_mean_size": 14.1, "mean_absolute_difference_in_changes_between_members_as_percent_of_their_mean_size": 19.8}}}, {"quantity": "activation energy of that mover's dilute flux in the easiest direction less the perfect crystal's, in eV (with the segregation energy counted)", "methods_and_checks": ["r²SCAN forms and saddles in the DFT code, from a learned potential's search, with the other methods as single points on those structures, scaled to their own lattices. They're at 0 K, with one defect in a small periodic cell. Each migration barrier counts from the lowest state in its own cell, so a boundary that binds the mover can have a higher one than the crystal and still carry more. A migration barrier leaves out the cost of forming the defect. Antisites weren't sought beside a guest, while one of the host's own defects stands for any small group that was found with that atom less or more. Too few measurements could be compared to pass or fail our migration barriers in conducting compounds. The mean error of r²SCAN was 1.56 eV for 3 loosely measured activation energies of guests in films of TiN (205% of their size, with all of ours too high). Such measurements disagree widely, and a film may have open gaps between its grains. "], "members": [{"member": "Σ3 (111)[1-10] symmetric tilt boundary", "note": "For C as an interstitial, at the boundary: its lowest form also has Si of the clean cell over 0.7 Å from any site, as when the guest pushes an atom aside or takes its place.", "r²SCAN": -1.13, "PBEsol": -1.13, "RPBE": -1.0}, {"member": "Σ11 (113)[1-10] symmetric tilt boundary", "note": "For C as an interstitial, at the boundary: its lowest form also has Si of the clean cell over 0.7 Å from any site, as when the guest pushes an atom aside or takes its place. Its routes don't pass that form, so its barriers assume equilibrium between the forms, and leaving it may take more.", "r²SCAN": -1.03, "PBEsol": -1.04, "RPBE": -0.9}, {"member": "Σ5 (310)[001] symmetric tilt boundary", "note": "For C as an interstitial, at the boundary: its route along [001] passes a form with an atom on another element's site, and such routes weren't sought systematically.", "r²SCAN": -1.06, "PBEsol": -0.94, "RPBE": -0.9}, {"member": "Σ5 (210)[001] symmetric tilt boundary", "r²SCAN": -1.13, "PBEsol": -1.08, "RPBE": -1.0}], "agreement": {"margin": 0.05, "all methods": {"on_each_member's_sign": {"agree": 4, "disagree": 0}, "on_each_pair's_order": {"agree": 3, "disagree": 0, "too_close_to_tell": 3}}, "PBEsol against r²SCAN": {"on_each_member's_sign": {"agree": 4, "disagree": 0}, "on_each_pair's_order": {"agree": 3, "disagree": 0, "too_close_to_tell": 3}, "mean_difference": 0.04, "mean_absolute_difference_as_percent_of_the_mean_size": 4.1, "mean_absolute_difference_in_changes_between_members_as_percent_of_their_mean_size": 118.9}, "RPBE against r²SCAN": {"on_each_member's_sign": {"agree": 4, "disagree": 0}, "on_each_pair's_order": {"agree": 4, "disagree": 0, "too_close_to_tell": 2}, "mean_difference": 0.137, "mean_absolute_difference_as_percent_of_the_mean_size": 12.6, "mean_absolute_difference_in_changes_between_members_as_percent_of_their_mean_size": 24.3}}}]}